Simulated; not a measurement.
{"film": "amorphous InGaZnO₄ (cooled at 3 K/ps)", "defect": "one H in an oxygen vacancy", "series": "Single H atoms in oxygen vacancies in amorphous InGaZnO₄ (cooled at 3 K/ps), from site to site", "method": "Plane-wave PAW DFT in our DFT code, at the one k-point (¼, ¼, ¼) and at the film's own fixed lattice. r²SCAN found the structures, with the middle of a smooth cutoff at 330 eV in the searches and then at 540 eV. HSE06, DD-PBE0 and HISS are single points at those structures, at 510 eV. DD-PBE0 has 1/ε∞ = 0.275 of exact exchange, by the film's calculated ε∞, and HISS is a double range-separated hybrid. An even number of electrons was relaxed without spin, and then tested for a lower magnetic state in r²SCAN, but in the hybrids only at saddles with a narrow gap. \"HSE06, relaxed\" is no single point, but has each structure converged again in HSE06. At each charge DFT relaxed starting structures about the site, and for a full shell that stayed there a learned potential proposed more. The lowest form at the site was taken, which needn't be the lowest in the cell. Where hops were searched, it then settled, step by step, into any lower minimum that it reaches with its electrons kept, either over less than 0.2 eV or, if that minimum is no hop away, by a way no higher than its lowest hop. Values are for the settled form unless they say otherwise. Only forms with the H on metal were searched, and a hydroxyl beside trapped electrons may lie lower. Further electrons count as the defect's if a metal within 4.2 Å of the H has a good share of them, so their trap may be a new bond beside it. Some starts at −1 moved metals or an O by 1 to 3 Å to make room for one, and how fast such a form arises is unknown. The learned potential followed up only the first round of those starts, and only where that gave a new or lower form. A hop moves an O or H by over 1.5 Å to another site, or changes what an H is bonded to. It keeps any trapped electrons at every minimum and saddle on its way, and in r²SCAN has a barrier back of at least 0.15 eV. Its barrier is r²SCAN's highest saddle over the start, with no zero-point energy or correction for images. Where it has several, those within 0.1 eV of that one were tested too, and some lower ones, as where its prefactor is large. Its rate adds the waiting time over any of them that lengthens the wait by a quarter or more in some method. An untested one may still be the slowest. A rate is along that one way, and counts no time in any minimum but the start. A hop's end may fall further. A single hop may be undone, so these aren't the activation energies of diffusion. Climbing-image nudged elastic bands (NEBs) ran towards the likeliest neighbouring minima. A saddle was sought at each hump, and any that converged was relaxed down both sides, until saddles, or NEBs with no hump, joined the two ends, or a few rounds had run. The lowest hops found are given, with each sort of end in turn. Rates are from harmonic transition-state theory with quantum modes and no thermal expansion, times Skodje and Truhlar's tunnelling factor for a parabolic barrier. A prefactor is one saddle's rate divided by exp(−barrier/kT), so it includes the zero-point energy, which the barrier leaves out. Every method's rate has r²SCAN's prefactor, in which any other mode within 15 cm⁻¹ of zero counts as 15. The modes are the whole cell's, at the lower cutoff. Structures and charges are r²SCAN's. In, Ga and Zn count as bonded to O within 2.65, 2.35 and 2.5 Å, and to H within 2.45, 2.2 and 2.25. A bond to O is broken or made if it passes that by 0.15 Å on both sides. Coordinates are in Å from the O, the vacant site, the H or the middle of two H.", "film's_making": "The film is modelled by 8 cubic, periodic and stoichiometric cells of 168 atoms, with no surface and no hydrogen of their own. A learned potential cooled each from a melt, at 3 K/ps from 1,900 to 700 K, at no pressure. r²SCAN relaxed the cells to zero pressure, though a cube keeps a shear stress of about 1 GPa, and aged them: it put a vacancy (neutral, and +2) or a proton at each O, or a hydride beside each metal atom, relaxed, undid that and relaxed again, and kept any form that was over 0.04 eV lower with no O–O or metal–metal bond. A wider search can still find lower ones. A sputtered or ALD film isn't made so, and its structure may differ.", "known_errors": "At 34 sites r²SCAN's search was repeated with twice the effort and another seed. Of their 50 lowest barriers, 37 stayed within 0.05 eV. The rest moved by a median of 24%, and three several-fold, mostly as the defect began in another form. At the full cutoff and with opposite finite differences, 12 hops' r²SCAN prefactors moved by 0.08 of a decade (root mean square; 20%), but the harmonic approximation itself wasn't tested. Converged again in cells eight times as large, in r²SCAN at the lower cutoff, 61 barriers moved by 0.10 eV (root mean square; 12% of their mean), and most where the defect rearranges the film widely. Nine more had saddles whose filled level lay over r²SCAN's conduction edge or within 0.3 eV of it, and at least four of those ionised. Even with their electrons kept at the defect, the nine fell by 25% on average (17% in HSE06 at those structures), and two by over 75%. At the same structures, 31 r²SCAN barriers differed in VASP by 0.05 eV (root mean square; 6%). Against the RPA at the same structures, 36 barriers of defects with H were on average 12% lower in r²SCAN, and 7 to 8% in HSE06 and DD-PBE0, while HISS's scattered by 12%. For 24 of bare vacancies, the root mean square difference was 5% in HSE06 and DD-PBE0, 10% in r²SCAN and 14% in HISS.", "lab_check": "We found no measured barrier or rate that is known to be this defect's, so these values are unchecked. Models of films' anneals and transistors' drift that were built on like calculations have missed their tests against measurements.", "cell": {"atoms": "In24 Ga24 Zn24 O96", "side_Å": 12.76, "film's_density_g/cm³": 5.88}, "site": "cell 4, site 108 (GaZn3), an O that was chosen at random, apart from its cell's others", "charges": [{"charge": "+1", "start": {"vacant_O_site_in_the_perfect_film": {"its_metals_(and_how_many_O_each_has)": "Ga at 1.85 Å (4 O), Zn at 2.03 Å (4 O), Zn at 2.07 Å (4 O), Zn at 2.09 Å (4 O)", "Bader_charge_e": -1.3, "electron's_potential_energy_over_the_mean_at_O_eV": -0.24}, "hydrogen_is": "H on metal", "hydrogen": [{"nearest_O_Å": 2.717, "its_metals": "Ga at 1.63 Å (3 O), Zn at 1.97 Å (3 O)", "Bader_charge_e": -0.43}]}, "search": "61 relaxations at neighbouring places, 35 NEBs and 42 saddles", "hops": [{"hop": "from H on metal to a hydroxyl", "saddles_on_the_way": 2, "H_moves_Å": [2.05], "film's_change": {"furthest_move": "Zn by 0.71 Å", "move_over_0.5_Å": "1 Zn", "bonds_broken": "1 Zn–O", "bonds_made": "1 Zn–O"}, "saddle": {"its_unstable_mode_moves_most": "H", "hydrogen": [{"nearest_O_Å": 1.338, "next_O_Å": 2.6, "between_those_O_Å": 3.2, "nearest_O's_metals": "Ga at 1.92 Å (4 O), Zn at 1.99 Å (4 O), Zn at 2.03 Å (4 O)", "its_metals": "Ga at 1.84 Å (3 O)", "Bader_charge_e": 0.1}], "atoms_within_3.5_Å_of_the_moving_H_xyz": "H 0.00 0.00 0.00; O -0.88 0.62 -0.80; Ga 0.52 -0.47 1.70; Ga -2.15 -0.82 -0.70; Zn 0.34 0.78 -2.36; O -0.79 0.66 2.39; Zn 0.55 -2.64 -0.52; Zn -1.55 2.50 -0.48; O -1.39 -2.59 -0.92; O 2.24 1.09 -1.90; O -2.93 -0.90 0.90; O -0.21 -2.09 2.45; O 0.11 -1.09 -3.06; Zn -2.64 0.76 1.85; O 1.65 2.62 1.24; O 1.85 -0.07 2.97", "imaginary_wavenumber_cm⁻¹": 1272}, "end": {"hydrogen_is": "a hydroxyl", "hydrogen": [{"nearest_O_Å": 0.98, "next_O_Å": 2.27, "between_those_O_Å": 3.04, "nearest_O's_metals": "Ga at 2.03 Å (4 O), Zn at 2.06 Å (4 O), Zn at 2.08 Å (4 O)", "Bader_charge_e": 0.58}], "trapped_electrons": {"of_the_highest_filled_level": "Ga with 3 O has 23% (and gains 0.79 e), Zn with 3 O has 17% (and gains 0.34 e)", "closest_of_those_metals": "Ga–Zn at 2.72 Å, against 3.29 in the perfect film"}}, "end_over_the_start_eV": {"r²SCAN": 0.82, "HSE06": 0.83, "DD-PBE0": 0.87, "HISS": 1.09, "HSE06, relaxed": 0.83}, "barrier_eV": {"r²SCAN": 1.35, "HSE06": 1.46, "DD-PBE0": 1.51, "HISS": 1.75, "HSE06, relaxed": 1.46}, "barrier's_range_across_methods": {"eV": 0.41, "percent_of_their_mean": 27}, "zero-point_change_eV": -0.1, "rates": {"100 °C": {"prefactor_THz": 2800.0, "log10_of_the_rate_per_second": {"r²SCAN": -2.7, "HSE06": -4.3, "DD-PBE0": -5.0, "HISS": -8.2, "HSE06, relaxed": -4.3}, "range_in_decades": 5.5, "H's_rate_over_D's": 3.7}, "250 °C": {"prefactor_THz": 830.0, "log10_of_the_rate_per_second": {"r²SCAN": 2.0, "HSE06": 0.8, "DD-PBE0": 0.3, "HISS": -2.0, "HSE06, relaxed": 0.8}, "range_in_decades": 3.9, "H's_rate_over_D's": 2.2}, "400 °C": {"prefactor_THz": 530.0, "log10_of_the_rate_per_second": {"r²SCAN": 4.6, "HSE06": 3.8, "DD-PBE0": 3.4, "HISS": 1.6, "HSE06, relaxed": 3.8}, "range_in_decades": 3.0, "H's_rate_over_D's": 1.8}}}, {"hop": "from H on metal to a hydroxyl", "saddles_on_the_way": 3, "H_moves_Å": [3.39], "film's_change": {"furthest_move": "In by 1.12 Å", "move_over_0.5_Å": "2 In, 2 O and 2 Zn", "bonds_broken": "3 In–O and 2 Zn–O", "bonds_made": "2 In–O and 3 Zn–O"}, "saddle": {"its_unstable_mode_moves_most": "H", "hydrogen": [{"nearest_O_Å": 1.27, "next_O_Å": 2.75, "between_those_O_Å": 3.62, "nearest_O's_metals": "Ga at 1.92 Å (4 O), In at 2.12 Å (5 O), In at 2.43 Å (6 O)", "Bader_charge_e": 0.16}], "atoms_within_3.5_Å_of_the_moving_H_xyz": "H 0.00 0.00 0.00; O 0.45 1.18 0.13; Ga -0.46 -1.61 0.68; In 1.94 0.78 -1.32; In 1.27 0.62 2.35; O -2.05 -1.06 1.49; O 0.56 -1.49 2.33; Ga -0.47 2.84 -0.15; O -2.22 -0.66 -2.05; O 1.10 -0.30 -2.99; Zn -2.77 1.13 -1.63; O -0.57 1.05 3.21; O -1.41 2.64 -1.70", "imaginary_wavenumber_cm⁻¹": 1304}, "end": {"hydrogen_is": "a hydroxyl", "hydrogen": [{"nearest_O_Å": 0.981, "next_O_Å": 2.0, "between_those_O_Å": 2.96, "nearest_O's_metals": "Ga at 1.86 Å (4 O), In at 2.18 Å (5 O)", "Bader_charge_e": 0.61}], "trapped_electrons": {"of_the_highest_filled_level": "Ga with 3 O has 28% (and gains 0.80 e), In with 5 O has 13% (and gains 0.28 e)", "closest_of_those_metals": "Ga–In at 2.86 Å, against 4.25 in the perfect film"}}, "end_over_the_start_eV": {"r²SCAN": 0.66, "HSE06": 0.71, "DD-PBE0": 0.77, "HISS": 1.09}, "barrier_eV": {"r²SCAN": 1.61, "HSE06": 1.79, "DD-PBE0": 1.85, "HISS": 2.14, "HSE06, relaxed": 1.79}, "barrier's_range_across_methods": {"eV": 0.53, "percent_of_their_mean": 29}, "zero-point_change_eV": -0.11, "rates": {"100 °C": {"prefactor_THz": 3200.0, "log10_of_the_rate_per_second": {"r²SCAN": -6.3, "HSE06": -8.6, "DD-PBE0": -9.5, "HISS": -13.5, "HSE06, relaxed": -8.7}, "range_in_decades": 7.2, "H's_rate_over_D's": 4.1}, "250 °C": {"prefactor_THz": 840.0, "log10_of_the_rate_per_second": {"r²SCAN": -0.6, "HSE06": -2.3, "DD-PBE0": -2.9, "HISS": -5.7, "HSE06, relaxed": -2.3}, "range_in_decades": 5.1, "H's_rate_over_D's": 2.2}, "400 °C": {"prefactor_THz": 510.0, "log10_of_the_rate_per_second": {"r²SCAN": 2.6, "HSE06": 1.3, "DD-PBE0": 0.8, "HISS": -1.3, "HSE06, relaxed": 1.3}, "range_in_decades": 4.0, "H's_rate_over_D's": 1.8}}, "notes": ["At the end, relaxing in HSE06 led to another structure, with a move of 0.9 Å, so that has no value."]}, {"hop": "H moves among the metals", "saddles_on_the_way": 3, "H_moves_Å": [4.08], "film's_change": {"furthest_move": "Zn by 1.04 Å", "move_over_0.5_Å": "3 Zn and 1 O", "bonds_broken": "1 In–O and 4 Zn–O", "bonds_made": "3 Zn–O"}, "saddle": {"its_unstable_mode_moves_most": "H", "hydrogen": [{"nearest_O_Å": 2.345, "its_metals": "In at 1.80 Å (5 O), Zn at 2.03 Å (4 O)", "Bader_charge_e": -0.38}], "atoms_within_3.5_Å_of_the_moving_H_xyz": "H 0.00 0.00 0.00; In 1.71 0.50 0.28; Zn -0.70 -0.86 -1.70; O 1.21 -0.76 -1.86; O 0.57 1.15 2.00; O -2.21 -0.89 -0.51; O -1.39 2.45 0.01; Zn -2.72 0.92 -0.07; O -0.53 1.03 -2.75; Ga -0.44 2.60 1.58; Zn -0.49 2.62 -1.70; Zn 1.52 0.91 -2.67; O 3.04 -1.10 0.00; Ga -0.58 -1.94 2.54; O 1.97 2.44 -1.36", "imaginary_wavenumber_cm⁻¹": 319}, "end": {"hydrogen_is": "H on metal", "hydrogen": [{"nearest_O_Å": 2.306, "its_metals": "Zn at 1.77 Å (4 O), In at 1.79 Å (4 O)", "Bader_charge_e": -0.42}]}, "end_over_the_start_eV": {"r²SCAN": 2.03, "HSE06": 2.05, "DD-PBE0": 2.07, "HISS": 2.14, "HSE06, relaxed": 2.05}, "barrier_eV": {"r²SCAN": 2.37, "HSE06": 2.42, "DD-PBE0": 2.44, "HISS": 2.52, "HSE06, relaxed": 2.41}, "barrier's_range_across_methods": {"eV": 0.15, "percent_of_their_mean": 6}, "zero-point_change_eV": -0.04, "rates": {"100 °C": {"prefactor_THz": 410.0, "log10_of_the_rate_per_second": {"r²SCAN": -17.4, "HSE06": -18.1, "DD-PBE0": -18.3, "HISS": -19.4, "HSE06, relaxed": -17.9}, "range_in_decades": 2.0, "H's_rate_over_D's": 1.5}, "250 °C": {"prefactor_THz": 400.0, "log10_of_the_rate_per_second": {"r²SCAN": -8.2, "HSE06": -8.7, "DD-PBE0": -8.9, "HISS": -9.7, "HSE06, relaxed": -8.6}, "range_in_decades": 1.4, "H's_rate_over_D's": 1.4}, "400 °C": {"prefactor_THz": 400.0, "log10_of_the_rate_per_second": {"r²SCAN": -3.2, "HSE06": -3.5, "DD-PBE0": -3.6, "HISS": -4.3, "HSE06, relaxed": -3.4}, "range_in_decades": 1.1, "H's_rate_over_D's": 1.4}}}]}], "note_on_the_runs": "A run of rough relaxations has up to four, with the time of all and the steps of the longest.", "run_times": ["rough r²SCAN relaxations of a search, in our DFT code, 16 runs (168 atoms): 347 to 553 s each on 8 vCPUs (AMD EPYC).", "rough r²SCAN bands, with their saddles and descents, in our DFT code, 35 runs (168 atoms): 95 to 1,881 s each on 8 vCPUs (AMD EPYC).", "r²SCAN saddle search and single point, in our DFT code, 3 runs (168 atoms): 292 to 394 s each on 8 vCPUs (AMD EPYC).", "single points in HSE06, DD-PBE0, HISS, with the search for lower states, in our DFT code, 6 runs (168 atoms): 38 to 112 s each on one H200.", "HSE06 saddle search and single point, in our DFT code, 3 runs (168 atoms): 25 to 29 s each on one H200.", "r²SCAN relaxation and single point, in our DFT code, 3 runs (168 atoms): 264 to 284 s each on 8 vCPUs (AMD EPYC).", "HSE06 relaxation and single point, in our DFT code, 3 runs (168 atoms): 22 to 27 s each on one H200.", "the whole cell's rough r²SCAN force constants, by finite differences, in our DFT code, 4 runs (168 atoms): 172 to 187 s each on one H200."]}